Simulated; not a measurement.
{"formula": "BaPd3S4", "space_group": "Pm-3n", "property": "orbital make-up of the electronic states", "method": {"name": "r²SCAN, with Löwdin's projections of the states", "program": "our DFT code", "known_error": "In our tests on 61 crystals, our DFT code and VASP agreed within 0.05 eV on a centre and 1 point on a share nine times in ten, but another choice of orbitals often changes a share by 10 to 60% of itself, and typically moves a centre by 0.1 eV, or by 0.3 for an early metal's d and 0.7 for a metal's p."}, "notes": ["Our DFT code projects the states on free atoms' orbitals, made orthogonal by Löwdin's method, and our own script averages over energy, so counts and shares are approximate.", "A shell's centre is the mean energy of the middle 80% of its filled states, over all its element's atoms, and its marks are the means around their 10% and 90% points. Its count includes its share of the bonds, so a formally empty shell has one too.", "Energies are from the Fermi level, and states are counted down to −12 eV, or −17 for Ba 5p and S 3p. A shell may have gaps between its marks, so its centre is a mean and needn't be a level. Weight in a distant band can pull a mark far out, and the centre too.", "Densities of states are of both spins, and are converged to about 5%, except beside narrow peaks and in dips. Those at the Fermi level are averaged over about 0.1 eV, so beside a steep edge they take in its tail.", "The rest of the states lies in shells that aren't named, such as most elements' outer s, or in no orbital, as between the atoms. Most metals' empty p shells aren't projected on, so their neighbours' counts and shares take in part of that weight.", "The empty d shell of Ba is projected on for the shares, and not for the counts.", "The d shell of Ba is wide enough to take in part of the neighbours' states, so its weight at the Fermi level can be too high.", "These states are calculated without spin–orbit coupling, which would split Ba 5p."], "values": {"filled_shells": {"Ba 5p": {"electrons_per_atom": 6.0, "centre_eV": -11.01, "lower_mark_eV": -13.2, "upper_mark_eV": -8.4}, "Pd 4d": {"electrons_per_atom": 9.0, "centre_eV": -2.44, "lower_mark_eV": -4.7, "upper_mark_eV": -0.8}, "S 3p": {"electrons_per_atom": 4.7, "centre_eV": -2.9, "lower_mark_eV": -5.2, "upper_mark_eV": -0.5}}, "states_at_the_fermi_level_per_eV_per_atom": 0.13, "mean_states_per_eV_per_atom_in_ranges_from_the_fermi_level": {"−1.5 to 0 eV": 1.06, "−0.3 to 0 eV": 0.6, "0 to 0.3 eV": 0.064, "0 to 1.5 eV": 0.25}, "shares_at_the_fermi_level_percent": {"S 3p": 61, "Pd 4d": 32, "Ba 5d": 1, "the rest": 6}, "states_at_the_fermi_level_per_eV_per_atom_of_its_element": {"Ba 5d": 0.009, "Pd 4d": 0.12, "S 3p": 0.16}}, "structure": {"cell": {"a": 6.86}, "sites": [["Ba", "2a", 0, 0, 0], ["Pd", "6c", 0.25, 0, 0.5], ["S", "8e", 0.25, 0.25, 0.25]], "relaxed_in": "r²SCAN", "starting_structure": "a guess, made by putting other elements into a known structure and scaling its cell"}, "ground_state": {"method": "r²SCAN", "program": "our DFT code", "energy_above_hull_meV_per_atom": 119, "magnetic_order": "none"}, "notes_on_the_results": {"notes": ["Within 1.5 eV of the Fermi level the density of states, per eV and atom and averaged over about 0.1 eV, is highest (1.59) at −1.00 eV. It stays above half of that from −1.38 to −0.18 eV. Within 1.5 eV of the Fermi level it is lowest (0.056) at +0.15 eV."]}, "run_times": {"this_property": ["Our DFT code, r²SCAN single point with density of states, 2 runs (16 atoms, 5×5×5 k-mesh, 10×10×10 k-mesh for the density of states): 13 to 14 s each on 16 vCPUs (AMD EPYC).", "Of these, the runs added for the analysis of the shells (methods run: r²SCAN) used 3.7 vCPU-minutes.", "Of these, the runs added for the analysis of the Fermi level (methods run: r²SCAN) used 3.5 vCPU-minutes.", "A calculation may also rest on runs that weren't added for it."]}}